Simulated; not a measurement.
{"series": "Adsorption of the fluorocarbons on hydroxylated hexagonal La₂O₃(0001), with 10.0 OH per nm²", "what_changes": "the carbon frame", "about": "These values are gathered from the members' own records, and the series may have further members that aren't given here. A pair of members is compared in the methods that have both. The methods disagree on it if two put it in opposite orders, each by more than any stated margin, and it's otherwise too close to tell if one is within that margin. Signs are counted likewise. A percentage is null where the mean size is within the margin. Agreement between methods doesn't show that they're right.", "quantities": [{"quantity": "adsorption energy, in eV", "methods_and_checks": ["Plane-wave PAW DFT, with one adsorbate in a periodic slab's cell. A learned potential proposed the poses, r²SCAN+rVV10 relaxed the best, and the other functionals took its lowest structure, which they relaxed again on metals and left as it was elsewhere, so another form may be lower in them. Each value is for the lowest structure found in which the adsorbate stays whole, counted from the clean slab and the free adsorbate, and is negative for binding. A member that reacted in every start, or in effect in its lowest structure, is missing. Reactions weren't searched for and no barrier was calculated, so a member with no remark on a lower product may be only metastable too. Members can also differ in their cell, as each one's coverage shows, and unlike surfaces in their slab's thickness and in how fully they're ended."], "members": [{"member": "CF4", "note": "0.8 per nm²; F partly bonded to the surface's La at 3.29 Å; counted from a metastable form of the clean slab; its class is unchecked against measurements", "r²SCAN+rVV10": -0.3, "rev-vdW-DF2": -0.17, "RPBE-D3": -0.11, "HSE06-D3": -0.21, "ωB97M-V": -0.27}, {"member": "C4F6", "note": "0.8 per nm²; C bonded to the surface's O at 1.30 Å, hydrogen-bonded, with 1 La–O and 1 O–H bonds of the slab opened; counted from a metastable form of the clean slab; its class is unchecked against measurements", "r²SCAN+rVV10": -1.72, "rev-vdW-DF2": -1.41, "RPBE-D3": -1.12, "HSE06-D3": -1.66, "ωB97M-V": -1.66}, {"member": "C4F8", "note": "0.8 per nm²; F bonded to the surface's La at 2.94 Å, with 1 La–O bond of the slab opened; counted from a metastable form of the clean slab; its class is unchecked against measurements", "r²SCAN+rVV10": -0.55, "rev-vdW-DF2": -0.35, "RPBE-D3": -0.29, "HSE06-D3": -0.45, "ωB97M-V": -0.5}], "agreement": {"margin": 0.05, "all methods": {"on_each_member's_sign": {"agree": 3, "disagree": 0}, "on_each_pair's_order": {"agree": 3, "disagree": 0}}, "rev-vdW-DF2 against r²SCAN+rVV10": {"on_each_member's_sign": {"agree": 3, "disagree": 0}, "on_each_pair's_order": {"agree": 3, "disagree": 0}, "mean_difference": 0.213, "mean_absolute_difference_as_percent_of_the_mean_size": 24.9, "mean_absolute_difference_in_changes_between_members_as_percent_of_their_mean_size": 12.7}, "RPBE-D3 against r²SCAN+rVV10": {"on_each_member's_sign": {"agree": 3, "disagree": 0}, "on_each_pair's_order": {"agree": 3, "disagree": 0}, "mean_difference": 0.35, "mean_absolute_difference_as_percent_of_the_mean_size": 40.9, "mean_absolute_difference_in_changes_between_members_as_percent_of_their_mean_size": 28.9}, "HSE06-D3 against r²SCAN+rVV10": {"on_each_member's_sign": {"agree": 3, "disagree": 0}, "on_each_pair's_order": {"agree": 3, "disagree": 0}, "mean_difference": 0.0833, "mean_absolute_difference_as_percent_of_the_mean_size": 9.7, "mean_absolute_difference_in_changes_between_members_as_percent_of_their_mean_size": 2.8}, "ωB97M-V against r²SCAN+rVV10": {"on_each_member's_sign": {"agree": 3, "disagree": 0}, "on_each_pair's_order": {"agree": 3, "disagree": 0}, "mean_difference": 0.0467, "mean_absolute_difference_as_percent_of_the_mean_size": 5.4, "mean_absolute_difference_in_changes_between_members_as_percent_of_their_mean_size": 2.1}}}]}